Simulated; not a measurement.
{"material": "Pm-3n Nb₃Te(111) on R-3m KLaS₂(0001)", "family": "metals on semiconductors and insulators", "design": {"substrate": "KLaS2", "film": "Nb3Te", "fit": 1}, "method": "One abrupt interface between two stoichiometric slabs in vacuum, at 0 K, with the film strained to the substrate. Indices are on the axes of each space group's standard setting. Each crystal was relaxed beforehand in r²SCAN+rVV10 in VASP. The learned potential PET-MAD ranked its faces and endings, and with D3 chose the arrangement, and but for magnetic metals and some other magnets set the film's thinning and inner displacements and each slab's far face, which DFT holds as they are. r²SCAN+rVV10 in our DFT code (PAW, 480 eV, dipole correction) relaxed up to 6 Å on each side of the interface, and the same atoms of each slab alone, for up to three pairs of endings. The values are those of the pair with the highest work of separation less the cost of its two cuts, which is the potential's less what the bare slabs gain in DFT. Band edges are those of the unstrained bulk crystals in HSE06, plus any spin–orbit shift from r²SCAN in VASP, lined up by the atoms' potentials in each slab's middle, and followed to the interface along any field there.", "check_against_measurements": {"summary": "The barriers were compared with published measurements on 249 pairs, whatever face was measured and with a pair's two barriers related by its measured gap, and were 0.45 eV off for electrons and 0.53 for holes (root mean square), with the largest misses on wide gaps. Their differences between two substrates under one metal beat predicting none, though for electrons only narrowly without the gaps of over 5 eV, but those between two metals on one substrate didn't: they were 0.44 eV off against 0.38, though 70% of those measured at 0.2 eV or more had the right sign. The works were compared with those of 62 pairs, mostly from liquid drops on ceramics or glass and then raised by 28% (the median by which the solid metals' calculated surface energies exceed their liquids' measured surface tensions), and were 0.76 J/m² too high on average, most of all on nitrides, SiC and diamond, and their differences were worse than predicting none (1.04 against 0.54 J/m²). The dipole is unchecked. Where two metals' barriers were calculated to differ by 0.65 eV or more, the measured difference was typically a third of that, so a ranking of metals is the calculation's, and may not hold in real contacts. The 25 electron barriers that were calculated at 0.6 eV or less, with 1.5 eV or more for holes, were 0.5 eV too low on average. About a fifth of the library was added after this comparison: most of its magnets, ordered alloys and semimetals, every crystal of over 24 atoms, and those with Pr, Nd or a noble gas. Eleven electron barriers with those metals, seven of them Cr's, were then 0.77 eV off, or 0.43 without Cr on BN, which was 2.2 eV too low. Three more were stopped unfinished.", "properties": {"electron barrier": {"bar": "missed, with an error in a change of substrate of 0.63 eV, against a bar of 0.40 and 1.31 for predicting no change", "least_change_taken_as_resolved": "0.65 eV"}, "hole barrier": {"bar": "missed, with an error in a change of substrate of 0.80 eV, against a bar of 0.40 and 1.71 for predicting no change", "least_change_taken_as_resolved": "0.8 eV"}}, "failed": {"a barrier's change between two metals on one substrate": "an error of 0.44 eV, against a bar of 0.40 and 0.38 for predicting no change", "work of separation": "an error in a change of 1.04 J/m², against a bar of 0.45 and 0.54 for predicting no change"}}, "known_limit": "Against measurements of liquid metals on crystals with a gap, this method's works of separation did worse than predicting no change. They are those of ideal, clean faces, and can be many times the measured ones, above all on diamond, SiC and nitrides. Our DFT code often warns that a k-mesh, which is shifted off Γ, lacks the crystal's symmetry. For 107 bulk crystals with that warning, the HSE06 gaps were within 0.1 eV of VASP's. Its effect on the slabs is untested.", "warnings": ["Nothing tests how far the two crystals would react in time, or whether this interface could be grown. Other faces, endings or oxygen contents can give very different values."], "caution": "Some of these results are doubtful; see the notes after them.", "substrate": {"formula": "KLaS2", "space_group": "R-3m", "lattice_lengths_A": [4.272, 4.272, 21.785], "face": "(0001)", "cells_in_the_ending": 2, "outer_planes_before_relaxing": "K, S₂ at 2.1 Å", "on_the_relaxed_bare_face": "each element's outermost atom lies at a depth of 0.0 Å for K, 1.7 Å for S and 3.3 Å for La", "hse06_gap_eV": 3.45, "r2scan_rvv10_gap_without_spin_orbit_coupling_eV": 2.95, "spin_orbit_coupling_included": true, "bare_ionisation_energy_eV": 3.09, "bare_electron_affinity_eV": -0.35}, "film": {"formula": "Nb3Te", "space_group": "Pm-3n", "lattice_lengths_A": [5.254, 5.254, 5.254], "face": "(111)", "cells_in_the_ending": 1, "outer_planes_before_relaxing": "Nb₃, Te at 0.8 Å, Nb₃ at 1.5 Å, Te at 2.3 Å", "on_the_relaxed_bare_face": "each element's outermost atom lies at a depth of 0.0 Å for Nb and 0.5 Å for Te", "note": "The lattice lengths are the unstrained crystal's, and the bare levels the strained film's.", "bare_work_function_eV": 3.65}, "fit": "2 cells of Nb₃Te(111) on 6 of KLaS₂(0001), with [10-1] along [1-100], in 94.8 Å² and 136 atoms; the film is strained by −0.4% and −0.4% in the plane and +0.5% along its normal", "values": {"electron_barrier_eV": -0.04, "hole_barrier_eV": 3.48, "work_of_separation_J_per_m2": 0.79, "shortest_distance_across_A": 2.62, "interface_dipole_eV": 4.04}, "standard_errors": {"electron_barrier_eV": 0.09, "hole_barrier_eV": 0.09, "interface_dipole_eV": 0.09}, "definitions": {"electron_barrier_eV": "The substrate's conduction edge less the Fermi level.", "hole_barrier_eV": "The Fermi level less the substrate's valence edge.", "work_of_separation_J_per_m2": "The energy to part the interface into two relaxed slabs, with the film still strained.", "shortest_distance_across_A": "The shortest distance between an atom of the substrate and one of the film.", "interface_dipole_eV": "How far joining raises the film's levels against the substrate's, from where a common vacuum level puts them.", "standard_errors": "Rough allowances for tied endings, a field in a slab, charge in r²SCAN's bands or a semimetal's gap on the k-mesh. They aren't statistical, and leave out the method's own error."}, "search": ["the learned potential PET-MAD, with D3's dispersion, relaxed 32 placings of 2 pairs of endings, and has a work of separation of 0.90 J/m² for this one", "KLaS₂(0001) is made neutral by a partly filled outer plane, and ends, before relaxing and in 2 cells of its face, in K, S₂ at 2.1 Å", "Nb₃Te ends, before relaxing and in one cell of its face, in Nb₃, Te at 0.8 Å, Nb₃ at 1.5 Å, Te at 2.3 Å"], "other_endings": ["in the same DFT with Nb₃Te ending in Te, Nb₃ at 0.8 Å, Te at 1.5 Å, Nb₃ at 2.3 Å, which ranks 0.54 J/m² behind: electron barrier 2.76 eV, hole barrier 0.69 eV, dipole +1.48 eV and work of separation 0.27 J/m², with a bare work function of 3.89 eV for Nb₃Te and Te–K nearest across (its joined cell's furthest atom, of K, moved 0.44 Å)"], "bonding": "shortest distance across 2.62 Å (Nb–S, the film's atom first); contacts within 1.17 times their covalent radii and 0.7 Å of both atoms' shortest: Nb–S 6.3 per nm² at 2.62–2.87 Å, Nb–K 13.7 per nm² at 2.89–3.53 Å, Te–K 1.1 per nm² at 3.37 Å", "structure": {"cell_A": [[-6.408, -3.7, 0.0], [6.408, -11.099, 0.0], [0.0, 0.0, 48.0]], "symbols": "K S S La La S S K K S S La La S S K K S S La La S S K K S S La La S S K K S S La La S S K K S S La La S S K K S S La La S S K K S S La La S S K K S S La La S S K Te Nb Nb Nb Te Nb Nb Nb Te Nb Nb Nb Te Nb Nb Nb Te Nb Nb Nb Te Nb Nb Nb Te Nb Nb Nb Te Nb Nb Nb Te Nb Nb Nb Te Nb Nb Nb Te Nb Nb Nb Te Nb Nb Nb Te Nb Nb Nb Te Nb Nb Nb Te Nb Nb Nb Te Nb Nb Nb", "substrate_atoms": 72, "positions_from_the_learned_potential_A": [[-0.03, -7.42, 7.3], [-2.11, -8.62, 9.11], [-0.04, -4.95, 9.03], [2.15, -6.16, 10.56], [-2.16, -6.18, 10.65], [0.03, -7.38, 12.15], [2.11, -3.72, 12.14], [0.0, -4.93, 14.2], [-2.14, -8.63, 14.2], [-2.14, -6.17, 16.29], [2.14, -6.17, 16.29], [2.14, -3.7, 17.83], [0.0, -7.4, 17.83], [0.0, -4.93, 19.37], [-2.14, -8.63, 19.37], [2.14, -6.17, 21.46], [-2.14, -6.17, 21.46], [0.0, -7.38, 23.77], [2.09, -3.72, 23.62], [-2.21, -8.65, 25.11], [-0.03, -4.85, 25.34], [2.22, -6.04, 26.81], [-2.33, -6.03, 26.72], [-0.16, -7.54, 27.55], [-2.17, -3.72, 7.3], [-4.25, -4.92, 9.11], [4.23, -12.35, 9.03], [0.02, -2.46, 10.56], [2.11, -13.58, 10.65], [-2.11, -3.68, 12.15], [6.38, -11.11, 12.14], [-2.14, -1.23, 14.2], [-4.27, -4.93, 14.2], [-4.27, -2.47, 16.29], [0.0, -2.47, 16.29], [0.0, -0.0, 17.83], [-2.14, -3.7, 17.83], [-2.14, -1.23, 19.37], [-4.27, -4.93, 19.37], [0.0, -2.47, 21.46], [-4.27, -2.47, 21.46], [-2.11, -3.71, 23.61], [-0.0, -0.01, 23.55], [-4.28, -4.9, 24.97], [4.27, -12.32, 25.11], [-0.12, -2.42, 26.73], [2.2, -13.37, 26.74], [-4.49, -4.73, 28.15], [2.1, -11.12, 7.3], [0.02, -12.32, 9.11], [2.1, -8.65, 9.03], [4.29, -9.86, 10.56], [-0.02, -9.88, 10.65], [2.16, -11.08, 12.15], [4.24, -7.42, 12.14], [2.14, -8.63, 14.2], [0.0, -12.33, 14.2], [0.0, -9.87, 16.29], [4.27, -9.87, 16.29], [4.27, -7.4, 17.83], [2.14, -11.1, 17.83], [2.14, -8.63, 19.37], [0.0, -12.33, 19.37], [4.27, -9.87, 21.46], [0.0, -9.87, 21.46], [2.14, -11.09, 23.55], [-2.13, -11.08, 23.59], [0.04, -12.4, 25.18], [2.21, -8.69, 24.95], [4.44, -9.96, 26.71], [0.03, -10.07, 26.66], [2.37, -8.7, 28.12], [-0.01, -12.16, 40.7], [2.19, -10.15, 39.79], [-2.87, -3.85, 39.79], [-5.78, -3.98, 39.79], [4.26, -12.16, 39.31], [0.06, -10.28, 38.4], [4.72, -9.33, 38.39], [1.57, -13.17, 38.39], [-4.29, -4.76, 37.5], [-2.16, -2.89, 36.93], [5.85, -11.25, 36.93], [2.67, -11.24, 36.93], [-0.02, -12.16, 36.14], [-4.29, -2.9, 35.37], [0.5, -1.99, 35.37], [3.73, -9.4, 35.37], [4.26, -12.16, 34.62], [-0.03, -14.01, 33.86], [1.59, -11.24, 33.86], [-1.61, -11.23, 33.86], [-4.3, -4.77, 33.12], [4.25, -10.31, 32.32], [2.65, -13.08, 32.32], [-0.55, -1.99, 32.32], [-0.01, -12.16, 31.66], [2.01, -10.32, 30.88], [-2.65, -3.91, 30.89], [-5.84, -3.74, 30.9], [4.27, -12.17, 30.03], [-0.22, -10.68, 29.19], [5.2, -9.51, 29.23], [1.52, -12.78, 29.24], [-0.01, -4.76, 40.7], [-4.22, -6.45, 39.79], [3.54, -7.55, 39.79], [0.63, -7.68, 39.79], [-2.15, -8.46, 39.31], [0.06, -2.88, 38.4], [-1.69, -5.64, 38.39], [1.57, -5.78, 38.39], [2.12, -8.46, 37.5], [-2.16, -10.29, 36.93], [-0.56, -7.55, 36.93], [-3.74, -7.54, 36.93], [-0.02, -4.76, 36.14], [2.12, -6.6, 35.37], [0.5, -9.39, 35.37], [-2.68, -5.7, 35.37], [-2.15, -8.46, 34.62], [-0.02, -6.61, 33.86], [1.6, -3.85, 33.87], [-1.62, -3.83, 33.86], [2.12, -8.46, 33.11], [-2.16, -6.61, 32.33], [2.66, -5.69, 32.32], [-0.54, -9.39, 32.31], [-0.02, -4.75, 31.68], [-4.39, -6.62, 30.88], [3.78, -7.64, 30.87], [0.57, -7.41, 30.88], [-2.12, -8.48, 30.05], [-0.25, -3.23, 29.22], [-1.47, -5.63, 29.36], [1.52, -5.36, 29.32]], "relaxed_positions_A": [[-0.03, -7.42, 7.3], [-2.11, -8.62, 9.11], [-0.04, -4.95, 9.03], [2.15, -6.16, 10.56], [-2.16, -6.18, 10.65], [0.03, -7.38, 12.15], [2.11, -3.72, 12.14], [0.0, -4.93, 14.2], [-2.14, -8.63, 14.2], [-2.14, -6.17, 16.29], [2.14, -6.17, 16.29], [2.14, -3.7, 17.83], [0.0, -7.4, 17.83], [0.0, -4.93, 19.37], [-2.14, -8.63, 19.37], [2.14, -6.17, 21.46], [-2.14, -6.17, 21.46], [0.03, -7.35, 23.74], [2.07, -3.7, 23.59], [-2.2, -8.64, 25.03], [-0.03, -4.83, 25.43], [2.29, -5.98, 26.79], [-2.35, -6.1, 26.67], [-0.1, -7.47, 27.52], [-2.17, -3.72, 7.3], [-4.25, -4.92, 9.11], [4.23, -12.35, 9.03], [0.02, -2.46, 10.56], [2.11, -13.58, 10.65], [-2.11, -3.68, 12.15], [6.38, -11.11, 12.14], [-2.14, -1.23, 14.2], [-4.27, -4.93, 14.2], [-4.27, -2.47, 16.29], [0.0, -2.47, 16.29], [0.0, 0.0, 17.83], [-2.14, -3.7, 17.83], [-2.14, -1.23, 19.37], [-4.27, -4.93, 19.37], [0.0, -2.47, 21.46], [-4.27, -2.47, 21.46], [-2.1, -3.74, 23.58], [0.01, 0.03, 23.52], [-4.29, -4.9, 24.94], [4.27, -12.34, 25.03], [-0.15, -2.36, 26.72], [2.27, -13.37, 26.73], [-4.44, -4.74, 28.14], [2.1, -11.12, 7.3], [0.02, -12.32, 9.11], [2.1, -8.65, 9.03], [4.29, -9.86, 10.56], [-0.02, -9.88, 10.65], [2.16, -11.08, 12.15], [4.24, -7.42, 12.14], [2.14, -8.63, 14.2], [0.0, -12.33, 14.2], [0.0, -9.87, 16.29], [4.27, -9.87, 16.29], [4.27, -7.4, 17.83], [2.14, -11.1, 17.83], [2.14, -8.63, 19.37], [0.0, -12.33, 19.37], [4.27, -9.87, 21.46], [0.0, -9.87, 21.46], [2.1, -11.11, 23.53], [-2.12, -11.12, 23.58], [0.02, -12.43, 25.35], [2.2, -8.72, 24.93], [4.39, -10.06, 26.71], [-0.01, -10.01, 26.64], [2.41, -8.65, 28.1], [-0.01, -12.16, 40.71], [2.2, -10.14, 39.8], [-2.86, -3.85, 39.79], [-5.78, -3.98, 39.79], [4.26, -12.15, 39.31], [0.07, -10.27, 38.4], [4.72, -9.33, 38.4], [1.58, -13.17, 38.4], [-4.29, -4.76, 37.51], [-2.16, -2.89, 36.93], [5.85, -11.25, 36.93], [2.67, -11.23, 36.93], [-0.01, -12.15, 36.14], [-4.28, -2.89, 35.37], [0.51, -1.98, 35.37], [3.73, -9.39, 35.37], [4.26, -12.15, 34.62], [-0.04, -14.0, 33.87], [1.59, -11.24, 33.86], [-1.62, -11.22, 33.85], [-4.3, -4.76, 33.11], [4.24, -10.33, 32.29], [2.66, -13.07, 32.3], [-0.56, -1.96, 32.3], [-0.02, -12.16, 31.64], [2.0, -10.29, 30.84], [-2.66, -3.93, 30.86], [-5.84, -3.74, 30.86], [4.27, -12.2, 29.98], [-0.25, -10.68, 29.19], [5.19, -9.56, 29.22], [1.51, -12.75, 29.22], [-0.01, -4.76, 40.71], [-4.21, -6.44, 39.8], [3.54, -7.54, 39.79], [0.63, -7.68, 39.79], [-2.15, -8.45, 39.31], [0.07, -2.87, 38.4], [-1.69, -5.63, 38.4], [1.58, -5.77, 38.4], [2.12, -8.46, 37.51], [-2.16, -10.29, 36.93], [-0.56, -7.55, 36.93], [-3.73, -7.53, 36.93], [-0.01, -4.75, 36.14], [2.12, -6.59, 35.37], [0.51, -9.38, 35.37], [-2.68, -5.69, 35.37], [-2.15, -8.45, 34.62], [-0.02, -6.61, 33.86], [1.6, -3.83, 33.87], [-1.63, -3.82, 33.86], [2.13, -8.46, 33.09], [-2.17, -6.61, 32.32], [2.68, -5.69, 32.31], [-0.54, -9.37, 32.3], [-0.02, -4.74, 31.67], [-4.38, -6.61, 30.85], [3.77, -7.63, 30.84], [0.57, -7.4, 30.84], [-2.11, -8.49, 30.02], [-0.27, -3.26, 29.19], [-1.46, -5.69, 29.36], [1.54, -5.3, 29.3]], "largest_force_eV_per_A": 0.035}, "notes_on_the_results": {"warnings": ["The slab of KLaS₂ carries a field, by which its levels are put 0.60 eV lower at the interface than in its middle. The values are less sure for that.", "KLaS₂'s bare levels, and so the dipole, are those of its partly filled plane, and may be far from a real surface's. So may the line-up, where the crystals hardly bond.", "A negative barrier's size isn't reliable, since the edges were corrected after the charge had settled, and the k-mesh misses the band's extremum. It means that there is little or no barrier, and that the other is about the gap.", "The joined cell has rearranged, moving an atom of K in KLaS₂ by 2.6 Å, and another search could end elsewhere."]}, "run_times": ["structure search with the learned potential PET-MAD and D3 (136 atoms): 296 s on 16 vCPUs (AMD EPYC).", "r²SCAN+rVV10 potentials and edges of a bulk crystal in our DFT code (4 atoms): 7 s on 16 vCPUs (AMD EPYC).", "HSE06 band edges of a bulk crystal in our DFT code (4 atoms): 8 s on 16 vCPUs (AMD EPYC).", "r²SCAN+rVV10 relaxation of a slab in our DFT code (136 atoms): 5,902 s on 16 vCPUs (Intel Xeon).", "r²SCAN+rVV10 single point of a slab in our DFT code (136 atoms): 1,445 s on 60 vCPUs (AMD EPYC).", "r²SCAN+rVV10 relaxation of a slab in our DFT code, 4 runs (64 to 136 atoms): 86 to 1,172 s each on 16 vCPUs (Intel Xeon).", "r²SCAN+rVV10 single point of a slab in our DFT code, 3 runs (64 to 72 atoms): 117 to 210 s each on 16 vCPUs (Intel Xeon).", "r²SCAN+rVV10 single point of a slab in our DFT code (136 atoms): 237 s on 60 vCPUs (AMD EPYC)."]}